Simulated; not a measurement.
{"material": "P-4m2 InGaAs₂(100) [zincblende (110)] on R-3m RbTbSe₂(10-14)", "family": "junctions of semiconductors and insulators", "design": {"substrate": "RbTbSe2", "film": "InGaAs2", "fit": 1}, "method": "One abrupt interface between two stoichiometric slabs in vacuum, at 0 K, with the film strained to the substrate. Indices are on the axes of each space group's standard setting. Each crystal was relaxed beforehand in r²SCAN+rVV10 in VASP. The learned potential PET-MAD ranked its faces and endings, and with D3 chose the arrangement, and but for magnetic metals and some other magnets set the film's thinning and inner displacements and each slab's far face, which DFT holds as they are. r²SCAN+rVV10 in our DFT code (PAW, 480 eV, dipole correction) relaxed up to 6 Å on each side of the interface, and the same atoms of each slab alone, for up to three pairs of endings. The values are those of the pair with the highest work of separation less the cost of its two cuts, which is the potential's less what the bare slabs gain in DFT. Band edges are those of the unstrained bulk crystals in HSE06, plus any spin–orbit shift from r²SCAN in VASP, lined up by the atoms' potentials in each slab's middle, and followed to the interface along any field there.", "check_against_measurements": {"summary": "The valence offsets were compared with published measurements on 103 pairs, whatever face was measured, and the conduction offsets on 40, many of them derived from measured gaps. They were 0.91 and 0.93 eV off (root mean square). Half of the valence offsets were within 0.38 eV, but 19 missed by over 1 eV, and the worst by 3.9 eV. Sorted afterwards, those with a face that is said to be made neutral by a partly filled plane, or with a warning of a field, did no better than predicting no change, and those with a gap of over 6 eV were about 1.2 eV off. The work and the dipole are unchecked. About a fifth of the library was added after this comparison: most of its magnets, ordered alloys and semimetals, every crystal of over 24 atoms, and those with Pr, Nd or a noble gas.", "properties": {"valence offset": {"bar": "missed, with a mean error in a change of 0.92 eV, against a bar of 0.35 and 1.76 for predicting no change", "least_change_taken_as_resolved": "0.95 eV"}, "conduction offset": {"bar": "missed, with a mean error in a change of 0.70 eV, against a bar of 0.35 and 1.42 for predicting no change", "least_change_taken_as_resolved": "0.95 eV"}}}, "known_limit": "Where our DFT code holds a lanthanide's 4f shell in the core, it uses pslibrary's PAW files with an added f projector. That projector was set by agreement with VASP, so a repeat in VASP isn't wholly independent.", "warnings": ["Under this face, InGaAs₂'s ordered cell has planes with unlike shares of In and Ga, where a random alloy's are alike. So its bare levels and the values belong to this ordering and ending, and needn't be the alloy's.", "The 4f electrons of Tb are held in the core, as for a trivalent atom, by pslibrary's PAW files with an added f projector that was set by agreement with VASP.", "InGaAs₂ is a small ordered cell, which stands for a crystal whose mixed atoms are usually disordered. Its gap and band edges may differ from a random one's by a few tenths of an eV.", "Nothing tests how far the two crystals would react in time, or whether this interface could be grown. Other faces, endings or oxygen contents can give very different values."], "substrate": {"formula": "RbTbSe2", "space_group": "R-3m", "lattice_lengths_A": [4.215, 4.215, 23.7], "face": "(10-14)", "cells_in_the_ending": 1, "outer_planes_before_relaxing": "RbTbSe, Se at 0.4 Å", "on_the_relaxed_bare_face": "each element's outermost atom lies at a depth of 0.0 Å for Rb, 0.0 Å for Se and 0.5 Å for Tb", "hse06_gap_eV": 2.54, "r2scan_rvv10_gap_without_spin_orbit_coupling_eV": 2.22, "spin_orbit_coupling_included": true, "bare_ionisation_energy_eV": 4.82, "bare_electron_affinity_eV": 2.29}, "film": {"formula": "InGaAs2", "space_group": "P-4m2", "lattice_lengths_A": [4.129, 4.129, 5.929], "face": "(100)", "cells_in_the_ending": 1, "outer_planes_before_relaxing": "InAs, GaAs at 2.1 Å", "on_the_relaxed_bare_face": "each element's outermost atom lies at a depth of 0.0 Å for As, 0.6 Å for In and 2.1 Å for Ga", "note": "The lattice lengths are the unstrained crystal's, and the bare levels the strained film's.", "hse06_gap_eV": 0.56, "r2scan_rvv10_gap_without_spin_orbit_coupling_eV": 0.33, "spin_orbit_coupling_included": true, "bare_ionisation_energy_eV": 5.05, "bare_electron_affinity_eV": 4.49}, "fit": "3 cells of InGaAs₂(100) on 2 of RbTbSe₂(10-14), with [010] along [1-210], in 78.2 Å² and 120 atoms; the film is strained by +4.3% and +2.1% in the plane and −1.9% along its normal", "values": {"valence_offset_eV": 0.79, "conduction_offset_eV": -1.19, "work_of_separation_J_per_m2": 0.57, "shortest_distance_across_A": 2.76, "interface_dipole_eV": 1.02, "alignment": "straddling (type I), with the lower conduction edge in InGaAs₂ and the higher valence edge in InGaAs₂"}, "standard_errors": {}, "definitions": {"valence_offset_eV": "The film's valence edge less the substrate's.", "conduction_offset_eV": "The film's conduction edge less the substrate's.", "work_of_separation_J_per_m2": "The energy to part the interface into two relaxed slabs, with the film still strained.", "shortest_distance_across_A": "The shortest distance between an atom of the substrate and one of the film.", "interface_dipole_eV": "How far joining raises the film's levels against the substrate's, from where a common vacuum level puts them."}, "search": ["the learned potential PET-MAD, with D3's dispersion, relaxed 32 placings of 2 pairs of endings, and has a work of separation of 0.56 J/m² for this one", "RbTbSe₂ ends, before relaxing and in one cell of its face, in RbTbSe, Se at 0.4 Å", "InGaAs₂ ends, before relaxing and in one cell of its face, in InAs, GaAs at 2.1 Å", "InGaAs₂'s indices are on its ordered cell's axes, and its (100) is the (110) face of its parent zincblende", "the potential has no spin, and was given Y in place of Tb"], "other_endings": ["in the same DFT with InGaAs₂ ending in GaAs, InAs at 2.1 Å, which ranks 0.05 J/m² behind: valence offset +0.76 eV, conduction offset −1.22 eV, dipole +1.19 eV and work of separation 0.52 J/m², with a bare ionisation energy of 5.26 eV for InGaAs₂ and Ga–Se nearest across (its joined cell's furthest atom, of Rb, moved 2.10 Å; less sure, for a rearranged joined cell)"], "bonding": "shortest distance across 2.76 Å (In–Se, the film's atom first); contacts within 1.17 times their covalent radii and 0.7 Å of both atoms' shortest: In–Se 2.6 per nm² at 2.76–2.81 Å, As–Tb 2.6 per nm² at 3.01–3.03 Å, As–Rb 2.6 per nm² at 3.12–3.65 Å", "structure": {"cell_A": [[4.215, 0.0, 0.0], [0.0, 18.558, 0.0], [0.0, 0.0, 56.0]], "symbols": "Se Rb Tb Se Se Rb Tb Se Se Rb Tb Se Se Rb Tb Se Se Rb Tb Se Se Rb Tb Se Se Rb Tb Se Se Rb Tb Se Se Rb Tb Se Se Rb Tb Se Se Rb Tb Se Se Rb Tb Se Ga As In As Ga As In As Ga As In As Ga As In As Ga As In As Ga As In As Ga As In As Ga As In As Ga As In As Ga As In As Ga As In As Ga As In As Ga As In As Ga As In As Ga As In As Ga As In As Ga As In As Ga As In As", "substrate_atoms": 48, "positions_from_the_learned_potential_A": [[0.0, 2.42, 7.44], [2.11, 8.93, 7.43], [2.11, 4.23, 7.92], [4.21, 6.23, 7.88], [2.11, 4.3, 10.68], [0.0, 1.59, 10.75], [4.21, 6.3, 10.77], [2.11, 8.23, 10.98], [0.0, 6.2, 13.67], [2.11, 3.53, 13.89], [2.11, 8.17, 13.89], [4.22, 0.87, 14.1], [2.11, 8.12, 16.78], [4.22, 5.45, 17.0], [4.22, 0.81, 17.0], [2.11, 2.78, 17.21], [0.0, 0.72, 19.82], [2.1, 7.26, 20.17], [2.11, 2.65, 20.05], [4.21, 4.65, 20.33], [2.11, 2.38, 22.79], [0.01, 0.12, 23.9], [0.0, 4.23, 23.18], [2.1, 6.14, 23.75], [0.0, 11.7, 7.44], [2.11, 18.21, 7.43], [2.11, 13.5, 7.92], [4.21, 15.5, 7.88], [2.11, 13.58, 10.68], [0.0, 10.86, 10.75], [4.21, 15.58, 10.77], [2.11, 17.51, 10.98], [0.0, 15.48, 13.67], [2.11, 12.81, 13.89], [2.11, 17.45, 13.89], [4.22, 10.14, 14.1], [2.11, 17.4, 16.78], [4.22, 14.73, 17.0], [4.22, 10.09, 17.0], [2.11, 12.06, 17.21], [0.0, 10.02, 19.88], [2.11, 16.7, 20.12], [2.11, 12.01, 20.17], [4.21, 13.95, 20.36], [2.1, 12.01, 23.12], [4.12, 9.03, 23.04], [0.0, 14.01, 23.24], [2.11, 16.05, 23.34], [0.02, 7.25, 47.82], [2.13, 6.14, 48.57], [2.14, 4.56, 46.42], [0.03, 9.12, 46.25], [0.02, 7.63, 44.24], [2.13, 6.21, 44.3], [2.13, 4.54, 42.24], [0.02, 9.1, 42.24], [0.02, 7.64, 40.22], [2.13, 6.23, 40.22], [2.13, 4.54, 38.2], [0.02, 9.1, 38.2], [0.02, 7.64, 36.17], [2.13, 6.23, 36.17], [2.13, 4.54, 34.15], [0.02, 9.1, 34.15], [0.02, 7.64, 32.12], [2.13, 6.23, 32.12], [2.13, 4.51, 30.07], [0.02, 9.11, 30.2], [0.04, 7.71, 28.19], [2.14, 6.36, 28.15], [2.12, 4.72, 26.16], [0.06, 9.05, 26.15], [0.02, 13.43, 47.82], [2.13, 12.33, 48.57], [2.14, 10.75, 46.42], [0.03, 15.31, 46.25], [0.02, 13.81, 44.24], [2.13, 12.4, 44.3], [2.13, 10.73, 42.24], [0.02, 15.28, 42.24], [0.02, 13.83, 40.22], [2.13, 12.42, 40.22], [2.13, 10.73, 38.2], [0.02, 15.28, 38.2], [0.02, 13.83, 36.17], [2.13, 12.42, 36.17], [2.13, 10.73, 34.15], [0.02, 15.28, 34.15], [0.02, 13.83, 32.12], [2.13, 12.42, 32.12], [2.13, 10.69, 30.18], [0.02, 15.35, 30.14], [0.03, 13.77, 28.28], [2.14, 12.44, 28.22], [2.17, 10.5, 26.54], [0.02, 14.82, 26.12], [0.02, 1.06, 47.82], [2.13, 18.52, 48.57], [2.14, 16.93, 46.42], [0.03, 2.93, 46.25], [0.02, 1.44, 44.24], [2.13, 0.02, 44.3], [2.13, 16.91, 42.24], [0.02, 2.91, 42.24], [0.02, 1.45, 40.22], [2.13, 0.05, 40.22], [2.13, 16.91, 38.2], [0.02, 2.91, 38.2], [0.02, 1.45, 36.17], [2.13, 0.05, 36.17], [2.13, 16.91, 34.15], [0.02, 2.91, 34.15], [0.02, 1.45, 32.12], [2.13, 0.05, 32.12], [2.13, 17.01, 29.98], [0.02, 2.84, 30.02], [0.02, 1.51, 27.85], [2.12, 0.01, 27.71], [2.12, 16.32, 26.13], [0.01, 3.13, 25.94]], "relaxed_positions_A": [[0.0, 2.42, 7.44], [2.11, 8.93, 7.43], [2.11, 4.23, 7.92], [4.21, 6.23, 7.88], [2.11, 4.3, 10.68], [0.0, 1.59, 10.75], [4.21, 6.3, 10.77], [2.11, 8.23, 10.98], [0.0, 6.2, 13.67], [2.11, 3.53, 13.89], [2.11, 8.17, 13.89], [4.22, 0.87, 14.1], [2.11, 8.12, 16.78], [4.22, 5.45, 17.0], [4.22, 0.81, 17.0], [2.11, 2.78, 17.21], [0.0, 0.72, 19.84], [2.11, 7.28, 20.15], [2.11, 2.64, 20.04], [4.22, 4.66, 20.33], [2.11, 2.39, 22.8], [0.0, 0.12, 23.87], [0.0, 4.25, 23.15], [2.11, 6.14, 23.78], [0.0, 11.7, 7.44], [2.11, 18.21, 7.43], [2.11, 13.5, 7.92], [4.21, 15.5, 7.88], [2.11, 13.58, 10.68], [0.0, 10.86, 10.75], [4.21, 15.58, 10.77], [2.11, 17.51, 10.98], [0.0, 15.48, 13.67], [2.11, 12.81, 13.89], [2.11, 17.45, 13.89], [4.22, 10.14, 14.1], [2.11, 17.4, 16.78], [4.22, 14.73, 17.0], [4.22, 10.09, 17.0], [2.11, 12.06, 17.21], [0.0, 10.02, 19.89], [2.11, 16.71, 20.12], [2.11, 12.0, 20.16], [4.22, 13.95, 20.38], [2.11, 11.99, 23.17], [4.15, 9.03, 23.04], [0.0, 14.0, 23.25], [2.11, 16.04, 23.34], [0.02, 7.26, 47.83], [2.13, 6.16, 48.58], [2.14, 4.57, 46.42], [0.03, 9.13, 46.26], [0.02, 7.64, 44.25], [2.13, 6.22, 44.31], [2.13, 4.55, 42.25], [0.02, 9.11, 42.25], [0.02, 7.65, 40.23], [2.13, 6.25, 40.23], [2.13, 4.55, 38.2], [0.02, 9.11, 38.21], [0.02, 7.65, 36.18], [2.13, 6.25, 36.18], [2.13, 4.55, 34.16], [0.02, 9.11, 34.16], [0.02, 7.65, 32.13], [2.13, 6.25, 32.13], [2.13, 4.53, 30.07], [0.02, 9.12, 30.2], [0.03, 7.73, 28.18], [2.13, 6.37, 28.15], [2.12, 4.72, 26.14], [0.04, 9.08, 26.15], [0.02, 13.45, 47.83], [2.13, 12.34, 48.58], [2.14, 10.76, 46.42], [0.03, 15.32, 46.26], [0.02, 13.83, 44.25], [2.13, 12.41, 44.31], [2.13, 10.74, 42.25], [0.02, 15.3, 42.25], [0.02, 13.84, 40.23], [2.13, 12.43, 40.23], [2.13, 10.74, 38.2], [0.02, 15.3, 38.21], [0.02, 13.84, 36.18], [2.13, 12.43, 36.18], [2.13, 10.74, 34.16], [0.02, 15.3, 34.16], [0.02, 13.84, 32.13], [2.13, 12.43, 32.13], [2.13, 10.69, 30.18], [0.02, 15.38, 30.16], [0.02, 13.79, 28.31], [2.13, 12.45, 28.22], [2.15, 10.56, 26.47], [0.01, 14.83, 26.15], [0.02, 1.08, 47.83], [2.13, 18.53, 48.58], [2.14, 16.95, 46.42], [0.03, 2.95, 46.26], [0.02, 1.45, 44.25], [2.13, 0.04, 44.31], [2.13, 16.93, 42.25], [0.02, 2.92, 42.25], [0.02, 1.47, 40.23], [2.13, 0.06, 40.23], [2.13, 16.93, 38.2], [0.02, 2.92, 38.21], [0.02, 1.47, 36.18], [2.13, 0.06, 36.18], [2.13, 16.93, 34.16], [0.02, 2.92, 34.16], [0.02, 1.47, 32.13], [2.13, 0.06, 32.13], [2.13, 17.03, 29.98], [0.02, 2.86, 30.04], [0.02, 1.54, 27.87], [2.12, 0.04, 27.72], [2.12, 16.34, 26.13], [0.01, 3.13, 25.95]], "largest_force_eV_per_A": 0.039}, "run_times": ["structure search with the learned potential PET-MAD and D3 (120 atoms): 227 s on 16 vCPUs (AMD EPYC).", "r²SCAN+rVV10 potentials and edges of a bulk crystal in our DFT code, 2 runs (4 atoms): 6 s each on 16 vCPUs (AMD EPYC).", "HSE06 band edges of a bulk crystal in our DFT code (4 atoms): 34 s on 16 vCPUs (AMD EPYC).", "HSE06 band edges of a bulk crystal in our DFT code (4 atoms): 7 s on 16 vCPUs (AMD EPYC).", "r²SCAN+rVV10 relaxation of a slab in our DFT code, 5 runs (48 to 120 atoms): 63 to 917 s each on 16 vCPUs (Intel Xeon).", "r²SCAN+rVV10 single point of a slab in our DFT code, 5 runs (48 to 120 atoms): 60 to 403 s each on 16 vCPUs (Intel Xeon)."]}